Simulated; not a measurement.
{"series": "Adsorption of tBuCOOH on bare oxides", "what_changes": "the oxide", "about": "These values are gathered from the members' own records, and the series may have further members that aren't given here. A pair of members is compared in the methods that have both. The methods disagree on it if two put it in opposite orders, each by more than any stated margin, and it's otherwise too close to tell if one is within that margin. Signs are counted likewise. A percentage is null where the mean size is within the margin. Agreement between methods doesn't show that they're right.", "quantities": [{"quantity": "adsorption energy, in eV", "methods_and_checks": ["Plane-wave PAW DFT, with one adsorbate in a periodic slab's cell. A learned potential proposed the poses, r²SCAN+rVV10 relaxed the best, and the other functionals took its lowest structure, which they relaxed again on metals and left as it was elsewhere, so another form may be lower in them. Each value is for the lowest structure found in which the adsorbate stays whole, counted from the clean slab and the free adsorbate, and is negative for binding. A member that reacted in every start, or in effect in its lowest structure, is missing. Reactions weren't searched for and no barrier was calculated, so a member with no remark on a lower product may be only metastable too. Members can also differ in their cell, as each one's coverage shows, and unlike surfaces in their slab's thickness and in how fully they're ended."], "members": [{"member": "bare Cu₂O(111)", "note": "0.8 per nm²; O bonded to the surface's Cu at 1.84 Å, hydrogen-bonded; counted from another form of the clean slab, 0.11 eV below its first in r²SCAN+rVV10", "r²SCAN+rVV10": -1.76, "rev-vdW-DF2": -1.55, "RPBE-D3": -1.52, "HSE06-D3": -1.88, "ωB97M-V": -1.88}, {"member": "bare α-MoO₃(010)", "note": "0.8 per nm²; hydrogen-bonded", "r²SCAN+rVV10": -0.57, "rev-vdW-DF2": -0.44, "RPBE-D3": -0.41, "HSE06-D3": -0.51, "ωB97M-V": -0.55}, {"member": "bare monoclinic WO₃(001)", "note": "0.9 per nm²; O bonded to the surface's W at 2.20 Å, hydrogen-bonded", "r²SCAN+rVV10": -1.57, "rev-vdW-DF2": -1.29, "RPBE-D3": -0.96, "HSE06-D3": -1.34, "ωB97M-V": -1.53}], "agreement": {"margin": 0.05, "all methods": {"on_each_member's_sign": {"agree": 3, "disagree": 0}, "on_each_pair's_order": {"agree": 3, "disagree": 0}}, "rev-vdW-DF2 against r²SCAN+rVV10": {"on_each_member's_sign": {"agree": 3, "disagree": 0}, "on_each_pair's_order": {"agree": 3, "disagree": 0}, "mean_difference": 0.207, "mean_absolute_difference_as_percent_of_the_mean_size": 15.9, "mean_absolute_difference_in_changes_between_members_as_percent_of_their_mean_size": 12.6}, "RPBE-D3 against r²SCAN+rVV10": {"on_each_member's_sign": {"agree": 3, "disagree": 0}, "on_each_pair's_order": {"agree": 3, "disagree": 0}, "mean_difference": 0.337, "mean_absolute_difference_as_percent_of_the_mean_size": 25.9, "mean_absolute_difference_in_changes_between_members_as_percent_of_their_mean_size": 37.8}, "HSE06-D3 against r²SCAN+rVV10": {"on_each_member's_sign": {"agree": 3, "disagree": 0}, "on_each_pair's_order": {"agree": 3, "disagree": 0}, "mean_difference": 0.0567, "mean_absolute_difference_as_percent_of_the_mean_size": 10.5, "mean_absolute_difference_in_changes_between_members_as_percent_of_their_mean_size": 29.4}, "ωB97M-V against r²SCAN+rVV10": {"on_each_member's_sign": {"agree": 3, "disagree": 0}, "on_each_pair's_order": {"agree": 3, "disagree": 0}, "mean_difference": -0.02, "mean_absolute_difference_as_percent_of_the_mean_size": 4.6, "mean_absolute_difference_in_changes_between_members_as_percent_of_their_mean_size": 13.4}}}]}